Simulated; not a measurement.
{"series": "Competing phases: perovskite BaTiO₃ with 2 La for Ba in 8 formula units, made neutral, with its cations in a quasi-random order, stress-free", "what_changes": "what makes it neutral", "about": "These values are gathered from the members' own records, and the series may have further members that aren't given here. A pair of members is compared in the methods that have both. The methods disagree on it if two put it in opposite orders, each by more than any stated margin, and it's otherwise too close to tell if one is within that margin. Signs are counted likewise. A percentage is null where the mean size is within the margin. Agreement between methods doesn't show that they're right.", "quantities": [{"quantity": "its energy over the compounds into which it could split, in meV per formula unit", "methods_and_checks": ["DFT in VASP at 0 K, in small ordered cells, from structures that the learned potential PET-MAD proposed. Each functional has its own relaxations, but for HSE06, which is on the r²SCAN+rVV10 structures. For such cells it has no check against measurements. A doped cell is one arrangement in one shape of cell, either of which can decide the sign of a change."], "members": [{"member": "2 Ga for Ti", "note": "As the cell repeats, its added La and Ga atoms form endless rows of sites under 4 Å apart.", "r²SCAN+rVV10": 24.4, "PBEsol": 27.8, "LDA": 16.0, "HSE06": 30.3}, {"member": "2 Sc for Ti", "note": "As the cell repeats, its added La and Sc atoms form endless rows of sites under 4 Å apart.", "r²SCAN+rVV10": 2.3, "PBEsol": 25.7, "LDA": 21.6, "HSE06": 6.6}], "agreement": {"margin": 1.5, "all methods": {"on_each_member's_sign": {"agree": 2, "disagree": 0}, "on_each_pair's_order": {"agree": 0, "disagree": 1}}, "PBEsol against r²SCAN+rVV10": {"on_each_member's_sign": {"agree": 2, "disagree": 0}, "on_each_pair's_order": {"agree": 1, "disagree": 0}, "mean_difference": 13.4, "mean_absolute_difference_as_percent_of_the_mean_size": 100.4, "mean_absolute_difference_in_changes_between_members_as_percent_of_their_mean_size": 90.5}, "LDA against r²SCAN+rVV10": {"on_each_member's_sign": {"agree": 2, "disagree": 0}, "on_each_pair's_order": {"agree": 0, "disagree": 1}, "mean_difference": 5.45, "mean_absolute_difference_as_percent_of_the_mean_size": 103.7, "mean_absolute_difference_in_changes_between_members_as_percent_of_their_mean_size": 125.3}, "HSE06 against r²SCAN+rVV10": {"on_each_member's_sign": {"agree": 2, "disagree": 0}, "on_each_pair's_order": {"agree": 1, "disagree": 0}, "mean_difference": 5.1, "mean_absolute_difference_as_percent_of_the_mean_size": 38.2, "mean_absolute_difference_in_changes_between_members_as_percent_of_their_mean_size": 7.2}}}]}